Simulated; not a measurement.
{"formula": "Ti2TaS6", "space_group": "P-31m", "property": "plasma frequency and Fermi velocity", "method": {"name": "r²SCAN+rVV10", "program": "The DFT code and BoltzTraP2 26.3.1", "known_error": "In our tests on 28 metals, its plasma frequencies missed the measured ones by 13% in the median and were mostly too high, most of all in the magnets Fe and FeSn, at 1.7 and 2.6 times the measured."}, "notes": ["BoltzTraP2 interpolated the bands from 146 irreducible k-points. The sums over the Fermi surface are at 300 K, without spin–orbit coupling. The plasma frequency is Drude's, unscreened. All electrons are taken to have one mean free path λ, which isn't calculated. Correlations that make electrons heavier are left out."], "values": {"plasma_frequency_eV": 2.88, "rms_fermi_velocity_1e5_m_per_s": 3.94, "resistivity_times_mean_free_path_1e-16_ohm_m2": 24.6, "lowest_plasma_frequency_eV": 1.19, "highest_plasma_frequency_eV": 3.42, "resistivity_times_mean_free_path_along_best_axis_1e-16_ohm_m2": 17.6, "resistivity_times_mean_free_path_along_worst_axis_1e-16_ohm_m2": 118}, "structure": {"cell": {"a": 5.878, "c": 5.819}, "sites": [["Ti", "2c", "1/3", "2/3", 0], ["Ta", "1a", 0, 0, 0], ["S", "6k", 0.335, 0, 0.2489]], "relaxed_in": "r²SCAN+rVV10", "starting_structure": "a guess, made by putting other elements into another crystal's structure, and relaxing or resizing it with learned potentials"}, "ground_state": {"method": "r²SCAN+rVV10", "program": "dft", "energy_above_hull_meV_per_atom": 0, "magnetic_order": "none"}, "notes_on_the_results": {"notes": ["The plasma frequency is 3.42 eV in the ab plane and 1.19 along c, with a root mean square of 2.88. On their own k-mesh, these sums have 0.39 states per eV and atom at the Fermi level.", "The resistivity times λ is 17.6 × 10⁻¹⁶ Ω m² in the ab plane and 118 along c, with a harmonic mean of 24.6."]}, "run_times": {"this_property": ["r²SCAN+rVV10 single point with band energies, 3 runs (9 atoms, 7×7×7 k-mesh): from 7 s (bands at 65 k-points) to 15 s (bands at 320 k-points) on 16 vCPUs (AMD EPYC), summing to 31 s.", "BoltzTraP2, band interpolation and Boltzmann transport, 2 runs (9 atoms, 3 bands): 2 s (146 irreducible k-points) and 3 s (65 irreducible k-points) on 4 vCPUs (AMD EPYC).", "Together these used 8.6 vCPU-minutes."]}}